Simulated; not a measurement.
{"formula": "Ba2Cu3AlGe4", "space_group": "P-4m2", "property": "Bader charges", "method": {"name": "r²SCAN, with Bader's analysis of the density", "program": "our DFT code", "known_error": "In our tests on over 100 crystals, our DFT code's and VASP's mean charges of an element differed by 0.01 e in the median, and by about 0.3 e at most, in perchlorates, where our DFT code's match a calculation with all the electrons."}, "notes": ["Sites are numbered by element in the order of the structure's list, and are given only where an element's atoms differ by 0.05 e or more.", "A Bader charge is not an oxidation state: in a salt it's usually smaller, and in an alloy it also counts how the atoms share the space.", "Our own script averages the atoms' charges, and gives any maximum of the density on a bond between two like atoms of a non-metal or metalloid to those atoms.", "Electrons between the atoms, as in an electride, count as an atom's unless the density has a maximum there."], "values": {"mean_charges_e": {"Ba": 1.22, "Cu": -0.2, "Al": 1.5, "Ge": -0.84}, "charges_of_unlike_sites_e": {"Cu1": -0.14, "Cu2": -0.23, "Ge1": -0.33, "Ge2": -0.3, "Ge3": -1.36}, "mean_basin_volumes_Å3": {"Ba": 24.5, "Cu": 16.3, "Al": 10.5, "Ge": 24.0}}, "structure": {"cell": {"a": 4.346, "c": 10.815}, "sites": [["Ba", "2g", 0, 0.5, 0.2551], ["Cu", "1a", 0, 0, 0], ["Cu", "2g", 0, 0.5, 0.6201], ["Al", "1b", 0.5, 0.5, 0], ["Ge", "1c", 0.5, 0.5, 0.5], ["Ge", "1d", 0, 0, 0.5], ["Ge", "2g", 0, 0.5, 0.8665]], "relaxed_in": "r²SCAN", "starting_structure": "a guess, made by putting other elements into a known structure and scaling its cell"}, "ground_state": {"method": "r²SCAN", "program": "our DFT code", "energy_above_hull_meV_per_atom": 93, "magnetic_order": "none"}, "run_times": {"this_property": ["Our DFT code, r²SCAN single point with Bader charges (10 atoms, 432 k-points): 36 s on 4 vCPUs (AMD EPYC)."]}}